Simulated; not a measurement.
{"formula": "Sr4Bi3F17", "space_group": "P1", "property": "band gap", "method": {"name": "HSE06, without phonons or spin–orbit coupling, but for the values that name the coupling", "program": "dft", "known_error": "In our tests on 56 compounds of Tl, Pb or Bi, HSE06 without spin–orbit coupling missed the measured gap by 0.5 eV on average, and was usually too wide."}, "notes": ["The change that spin–orbit coupling makes to the gap is from HSE06 made self-consistent with it.", "HSE06's band edges weren't searched for again with the coupling, so its gap with that may really be narrower.", "In our tests on 16 gaps under 4 eV, HSE06 with the coupling was 0.2 eV narrower than measured on average, and it can be 1 eV narrower in an ionic crystal.", "Coordinates of k are in the reciprocal axes of the conventional cell."], "caution": "The crystal's structure or ground state is in some doubt; see the notes after the results.", "values": {"band_gap_eV": 6.39, "gap_type": "indirect, but nearly direct", "valence_top_at": "zone-boundary point k = (0.5, 0, 0)", "conduction_bottom_at": "zone-boundary point k = (0.5, 0.5, 0)", "least_direct_gap_eV": 6.41, "least_direct_gap_at": "zone-boundary point k = (0.5, 0, 0)", "band_gap_with_spin_orbit_eV": 5.51, "least_direct_gap_with_spin_orbit_eV": 5.52}, "structure": {"cell": {"a": 9.132, "b": 9.16, "c": 9.196, "alpha": 73.14, "beta": 73.11, "gamma": 73.37}, "sites": [["Sr", "1a", 0, 0, 0], ["Sr", "1a", 0.037, 0.6392, 0.7886], ["Sr", "1a", 0.2024, 0.9529, 0.3564], ["Sr", "1a", 0.2507, 0.5943, 0.1528], ["Sr", "1a", 0.3541, 0.2056, 0.9459], ["Sr", "1a", 0.4025, 0.8556, 0.7461], ["Sr", "1a", 0.5619, 0.164, 0.3181], ["Sr", "1a", 0.6062, 0.8034, 0.0972], ["Bi", "1a", 0.1214, 0.2823, 0.5968], ["Bi", "1a", 0.4547, 0.518, 0.5078], ["Bi", "1a", 0.6846, 0.4419, 0.8925], ["Bi", "1a", 0.7668, 0.0756, 0.6662], ["Bi", "1a", 0.8456, 0.7456, 0.4344], ["Bi", "1a", 0.9212, 0.3533, 0.2134], ["F", "1a", 0.0178, 0.0651, 0.7002], ["F", "1a", 0.0573, 0.5637, 0.5215], ["F", "1a", 0.0555, 0.8257, 0.257], ["F", "1a", 0.0958, 0.1494, 0.1238], ["F", "1a", 0.1137, 0.2509, 0.3522], ["F", "1a", 0.1391, 0.4411, 0.0287], ["F", "1a", 0.1657, 0.7585, 0.9145], ["F", "1a", 0.2288, 0.1116, 0.7997], ["F", "1a", 0.2592, 0.4149, 0.7127], ["F", "1a", 0.2799, 0.74, 0.5923], ["F", "1a", 0.305, 0.9023, 0.0463], ["F", "1a", 0.3272, 0.0605, 0.5087], ["F", "1a", 0.3374, 0.391, 0.3921], ["F", "1a", 0.3766, 0.6961, 0.298], ["F", "1a", 0.4416, 0.0402, 0.1879], ["F", "1a", 0.4623, 0.3607, 0.075], ["F", "1a", 0.5093, 0.651, 0.9736], ["F", "1a", 0.5063, 0.5343, 0.7397], ["F", "1a", 0.5467, 0.2412, 0.5927], ["F", "1a", 0.5549, 0.9789, 0.8398], ["F", "1a", 0.6181, 0.6925, 0.4083], ["F", "1a", 0.638, 0.4297, 0.298], ["F", "1a", 0.6417, 0.9412, 0.5392], ["F", "1a", 0.6633, 0.2001, 0.8665], ["F", "1a", 0.7617, 0.9227, 0.2134], ["F", "1a", 0.7678, 0.6544, 0.7141], ["F", "1a", 0.7901, 0.2387, 0.095], ["F", "1a", 0.8118, 0.56, 0.0147], ["F", "1a", 0.843, 0.1342, 0.385], ["F", "1a", 0.8438, 0.8749, 0.894], ["F", "1a", 0.8463, 0.3306, 0.5806], ["F", "1a", 0.9505, 0.5832, 0.2598], ["F", "1a", 0.9672, 0.3544, 0.8208], ["F", "1a", 0.9643, 0.8605, 0.5606]], "relaxed_in": "r²SCAN", "starting_structure": "a guess, made by putting other elements into another crystal's structure, and relaxing or resizing it with learned potentials"}, "ground_state": {"method": "r²SCAN", "program": "dft", "energy_above_hull_meV_per_atom": 0, "band_gap_eV": 5.44, "band_gap_with_spin_orbit_eV": 4.61, "magnetic_order": "none"}, "notes_on_the_results": {"notes": ["The remaining notes are on the crystal's structure and ground state.", "The ground state's band edges weren't searched for again with spin–orbit coupling, so its gap with that may be too wide."]}, "run_times": {"this_property": ["HSE06 single point with band energies, 2 runs (48 atoms, 8 k-points): 45 s (bands at 1 k-point) and 74 s (bands at 6 k-points) on 32 vCPUs (AMD EPYC).", "HSE06+SOC single point with band energies (48 atoms, 8 k-points, bands at 1 k-point): 5.1 min on 32 vCPUs (AMD EPYC).", "Together these used 3.8 vCPU-hours."]}}